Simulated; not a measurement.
{"material": "amorphous Ge₃₈As₁₀Si₁₀Se₄₂", "family": "chalcogenide glasses", "design": {"Ge": 38, "As": 10, "Sb": 0, "Si": 10, "Ga": 0, "chalcogens": {"Se": 100}}, "nominal_atomic_percent": {"Ge": 38, "As": 10, "Si": 10, "Se": 42.0}, "method": "One small cell of this glass, which a learned potential quenched from the melt. r²SCAN-D3 in the DFT code relaxed the atoms without spin, in a cell whose volume the potential had set, and HSE06 was run on the result. A gap lies between a cell's highest filled and lowest empty levels at Γ. The gap without tail states leaves about four orbitals per hundred atoms out of each band. The formation energy is from the elements' crystals, with no correction. The quench is many orders of magnitude faster than any real melt's, and the glass has no hydrogen or pores, so a deposited film may be denser or lighter. This composition may crystallise or unmix when it is really melted. In tests r²SCAN-D3 lowered the potential's resting cells by 20 to 75 meV/atom, so the potential's structures are approximate.", "check_against_measurements": "None of these values has been checked against measurements.", "atoms_in_the_cell": {"As": 8, "Ge": 30, "Se": 33, "Si": 8}, "shows_crystalline_order": false, "formation_energy_ev_per_atom": -0.099, "r2scan_gap_ev": 0.617, "r2scan_gap_without_tail_states_ev": 1.405, "hse06_gap_ev": 0.866, "hse06_gap_without_tail_states_ev": 1.756, "relaxation": {"converged": true, "steps": 28, "energy_change_ev": -2.318, "largest_force_left_ev_per_angstrom": 0.031}, "structure_from_the_learned_potential": {"cubic_cell_side_angstrom": 12.873, "positions_angstrom": {"As": [[1.175, 1.401, 10.833], [4.662, 4.823, 11.44], [5.386, 10.133, 6.13], [0.66, 6.202, 6.791], [9.345, 3.175, 8.273], [0.121, 4.7, 8.694], [12.711, 4.568, 3.372], [4.207, 0.081, 3.941]], "Ge": [[1.863, 3.827, 1.622], [12.241, 1.679, 6.057], [8.428, 3.068, 12.852], [11.433, 5.625, 5.311], [8.112, 6.349, 2.303], [10.433, 9.541, 10.444], [9.746, 12.517, 12.238], [7.506, 11.401, 6.464], [7.019, 4.048, 10.756], [1.69, 1.267, 6.903], [6.53, 1.134, 3.046], [8.793, 1.85, 6.207], [3.13, 9.147, 2.766], [4.271, 0.944, 0.269], [2.942, 5.045, 5.84], [10.563, 9.634, 1.332], [4.248, 5.656, 3.699], [4.127, 3.396, 0.518], [11.566, 7.719, 3.77], [7.044, 7.384, 8.846], [12.269, 2.157, 3.606], [2.013, 11.029, 8.741], [0.003, 9.552, 4.889], [1.694, 2.821, 8.898], [11.389, 3.769, 7.089], [10.472, 1.198, 9.337], [12.834, 12.555, 9.481], [8.871, 10.486, 8.609], [3.237, 11.441, 6.432], [11.768, 12.162, 1.99]], "Se": [[11.981, 11.22, 11.412], [1.95, 10.687, 1.332], [4.909, 1.566, 9.539], [5.578, 4.04, 2.311], [10.526, 2.034, 11.812], [2.432, 9.218, 5.165], [3.635, 11.205, 10.538], [5.372, 9.715, 2.158], [11.355, 7.382, 9.873], [10.506, 0.058, 6.555], [0.47, 4.548, 12.643], [1.822, 8.686, 9.285], [7.945, 6.295, 10.737], [12.756, 11.795, 4.205], [6.005, 7.176, 4.454], [7.813, 11.771, 3.906], [12.405, 7.702, 1.413], [9.054, 9.13, 12.383], [2.934, 6.85, 2.076], [9.797, 5.294, 0.507], [8.571, 12.607, 9.956], [6.553, 0.393, 0.652], [11.906, 9.833, 7.102], [8.589, 7.114, 7.029], [10.32, 1.247, 2.666], [6.293, 3.991, 6.541], [6.768, 9.657, 9.43], [4.729, 7.071, 8.373], [8.859, 4.786, 4.172], [6.766, 0.709, 6.98], [9.342, 8.526, 3.268], [2.499, 2.81, 5.185], [1.077, 1.293, 1.786]], "Si": [[4.536, 4.932, 7.678], [2.936, 12.689, 1.931], [12.791, 8.068, 8.232], [11.919, 5.41, 1.31], [7.393, 5.784, 5.623], [3.395, 0.526, 10.94], [3.864, 3.62, 9.551], [5.618, 11.045, 3.961]]}}, "structure_relaxed_by_dft": {"cubic_cell_side_angstrom": 12.873, "positions_angstrom": {"As": [[1.226, 1.543, 10.975], [4.274, 5.041, 11.278], [5.43, 10.242, 5.803], [0.506, 6.05, 6.955], [9.276, 3.04, 8.224], [12.733, 4.448, 8.747], [12.565, 4.522, 3.465], [4.74, 0.399, 3.756]], "Ge": [[1.879, 4.045, 1.73], [12.411, 1.229, 6.015], [8.123, 2.913, 0.199], [11.354, 5.456, 5.402], [7.819, 6.491, 2.254], [10.479, 9.506, 10.562], [9.634, 12.391, 12.418], [8.738, 11.042, 6.049], [6.594, 4.167, 11.214], [1.968, 1.095, 6.937], [7.008, 1.37, 2.842], [8.617, 1.786, 6.103], [3.461, 9.348, 2.69], [4.276, 1.12, 0.125], [2.69, 5.154, 5.817], [10.355, 9.531, 1.543], [3.914, 5.591, 3.422], [3.909, 3.541, 0.328], [11.194, 7.802, 4.262], [7.002, 7.281, 8.723], [12.272, 2.053, 3.666], [2.046, 10.902, 8.658], [0.221, 9.293, 5.009], [1.632, 2.746, 8.863], [11.356, 3.41, 6.995], [10.384, 1.221, 9.53], [12.725, 12.741, 9.66], [8.972, 10.442, 8.77], [4.697, 12.652, 6.344], [11.852, 11.838, 1.968]], "Se": [[11.91, 11.285, 11.55], [2.119, 11.003, 1.556], [4.976, 1.673, 9.48], [5.478, 4.16, 1.997], [10.252, 1.977, 11.937], [3.226, 9.569, 5.061], [3.649, 11.25, 10.51], [5.651, 9.801, 1.954], [11.447, 7.34, 10.037], [10.306, 0.06, 6.733], [0.287, 4.645, 12.85], [1.891, 8.649, 9.572], [8.0, 5.794, 10.304], [12.015, 11.338, 4.324], [5.674, 7.052, 4.41], [8.097, 11.93, 3.426], [12.163, 7.711, 1.927], [9.036, 9.071, 12.453], [2.793, 7.196, 1.949], [9.603, 5.443, 0.563], [8.564, 12.514, 10.111], [6.597, 0.579, 0.396], [12.074, 9.72, 7.242], [8.426, 6.987, 6.82], [10.461, 1.146, 2.505], [6.127, 3.877, 6.467], [6.886, 9.458, 9.566], [4.727, 7.095, 8.191], [8.569, 4.792, 3.945], [7.111, 12.836, 7.016], [9.003, 8.557, 3.427], [2.243, 2.864, 5.238], [1.236, 1.531, 1.924]], "Si": [[4.396, 4.939, 7.538], [3.142, 0.149, 2.039], [0.075, 7.997, 8.415], [11.647, 5.441, 1.461], [7.13, 5.664, 5.448], [3.41, 0.573, 10.832], [3.781, 3.642, 9.406], [5.962, 11.215, 3.702]]}}, "run_times": ["a learned potential's quench at 0.5 K/ps in LAMMPS, 4 melts to a run, 4 runs (400 atoms): 5,309 to 6,534 s each on 4 vCPUs (AMD EPYC, Intel Xeon).", "a learned potential's quench of 6 small cells in LAMMPS (79 atoms): 223 s on 4 vCPUs (AMD EPYC).", "r²SCAN-D3 relaxation, 6 runs (79 to 81 atoms): 103 to 330 s each on 16 vCPUs (AMD EPYC, Intel Xeon).", "r²SCAN-D3 single point, 6 runs (79 to 81 atoms): 8 to 19 s each on 16 vCPUs (AMD EPYC).", "HSE06 single point, 6 runs (79 to 81 atoms): 22 to 61 s each on 16 vCPUs (AMD EPYC, Intel Xeon)."]}